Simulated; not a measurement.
{"series": "Wet etching by HO₂⁻, as an oxidant, with no further water molecules: M(OH)₂ with two M′H₃ groups, one of which leaves", "what_changes": "the elements M and M′", "about": "These values are gathered from the members' own records, and the series may have further members that aren't given here. A pair of members is compared in the methods that have both. The methods disagree on it if two put it in opposite orders, each by more than any stated margin, and it's otherwise too close to tell if one is within that margin. Signs are counted likewise. A percentage is null where the mean size is within the margin. Agreement between methods doesn't show that they're right.", "quantities": [{"quantity": "the free-energy barrier at 25 °C, in kJ/mol, as the largest rise from the separate reactants, their complex or an intermediate", "methods_and_checks": ["Each cluster is a free molecule, whose name gives the bond that breaks after a dash, or as atoms 1 and 2 of its SMILES, and one step's rate isn't a film's etch rate. The functionals' values are def2-TZVPD single points by PySCF 2.15.1, in SMD water unless another continuum is named, on B3LYP-D4's structures, which a learned potential proposed, and with B3LYP-D4's vibrations. Any CCSD(T) is Psi4 1.11's DLPNO, with MP2's correction to the basis limit and ωB97M-V's solvation. The separate reactants are the cluster alone, and the etchant with its waters, each at 1 mol/L but for water, which is pure. Every method's barrier is along the path whose top is the lowest found by ωB97M-V, though it may start from a minimum beside that path, and every method's highest free energy is on that same path, which needn't be the lowest by the other methods. These calculations missed their check against measurements. ωB97M-V's barriers are 13 kJ/mol (17%) off on average for molecules in water, and order 49 of 53 clearly different pairs rightly, but its differences are about as far off as the measured ones are large. Against films' etch rates it's 27 kJ/mol (30%) off for Si, Ge and their compounds, and 44 (54%) too low for metals' oxides. It orders only 24 of 35 clear pairs of films rightly, and wrongly makes nitride faster than silica in dilute HF, and Ge slower than Si in H₂O₂.", "The continuum alone hydrates a small ion too weakly, so with few waters the separate reactants lie too high, by tens of kJ/mol where there are none, and the levels above them are too low. The barrier can still be much higher, with so little water to carry a proton or hydrate the group that leaves.", "In our oxidations by peroxides, ωB97M-V is on average 14 kJ/mol (about 12% of the barrier) above CCSD(T) at 100 highest saddles whose O–O is over 1.7 Å, by up to 49, but on average level with it at 292 shorter ones. So a barrier with a long O–O is probably too high, and its choice between two mechanisms with unlike O–O lengths is unreliable.", "The products' complex is the lowest oxidised form that was found, which may lie further steps beyond the last saddle."], "members": [{"member": "Si(SiH₃)(OH)₂–SiH₃", "note": "Oxidation in several steps.", "ωB97M-V": 24.9, "PBE0-D3(BJ)": 34.2, "r²SCAN-D4": 31.3, "LC-ωPBE-D3(BJ)": 30.4, "CCSD(T)": 30.3, "ωB97M-V in C-PCM": 23.6}, {"member": "Si(GeH₃)(OH)₂–GeH₃", "note": "Oxidation in several steps.", "ωB97M-V": 30.7, "PBE0-D3(BJ)": 39.2, "r²SCAN-D4": 36.7, "LC-ωPBE-D3(BJ)": 36.2, "CCSD(T)": 36.4, "ωB97M-V in C-PCM": 30.0}, {"member": "Ge(SiH₃)(OH)₂–SiH₃", "note": "Oxidation in several steps.", "ωB97M-V": 36.9, "CCSD(T)": 31.4, "ωB97M-V in C-PCM": 41.8}]}, {"quantity": "the path's highest free energy above the separate reactants at 25 °C, in kJ/mol", "methods_and_checks": ["Each cluster is a free molecule, whose name gives the bond that breaks after a dash, or as atoms 1 and 2 of its SMILES, and one step's rate isn't a film's etch rate. The functionals' values are def2-TZVPD single points by PySCF 2.15.1, in SMD water unless another continuum is named, on B3LYP-D4's structures, which a learned potential proposed, and with B3LYP-D4's vibrations. Any CCSD(T) is Psi4 1.11's DLPNO, with MP2's correction to the basis limit and ωB97M-V's solvation. The separate reactants are the cluster alone, and the etchant with its waters, each at 1 mol/L but for water, which is pure. Every method's barrier is along the path whose top is the lowest found by ωB97M-V, though it may start from a minimum beside that path, and every method's highest free energy is on that same path, which needn't be the lowest by the other methods. These calculations missed their check against measurements. ωB97M-V's barriers are 13 kJ/mol (17%) off on average for molecules in water, and order 49 of 53 clearly different pairs rightly, but its differences are about as far off as the measured ones are large. Against films' etch rates it's 27 kJ/mol (30%) off for Si, Ge and their compounds, and 44 (54%) too low for metals' oxides. It orders only 24 of 35 clear pairs of films rightly, and wrongly makes nitride faster than silica in dilute HF, and Ge slower than Si in H₂O₂.", "The continuum alone hydrates a small ion too weakly, so with few waters the separate reactants lie too high, by tens of kJ/mol where there are none, and the levels above them are too low. The barrier can still be much higher, with so little water to carry a proton or hydrate the group that leaves.", "In our oxidations by peroxides, ωB97M-V is on average 14 kJ/mol (about 12% of the barrier) above CCSD(T) at 100 highest saddles whose O–O is over 1.7 Å, by up to 49, but on average level with it at 292 shorter ones. So a barrier with a long O–O is probably too high, and its choice between two mechanisms with unlike O–O lengths is unreliable.", "The products' complex is the lowest oxidised form that was found, which may lie further steps beyond the last saddle."], "members": [{"member": "Si(SiH₃)(OH)₂–SiH₃", "ωB97M-V": -2.2, "PBE0-D3(BJ)": -0.2, "r²SCAN-D4": -9.6, "LC-ωPBE-D3(BJ)": 5.8, "CCSD(T)": 2.0, "ωB97M-V in C-PCM": -26.1}, {"member": "Si(GeH₃)(OH)₂–GeH₃", "ωB97M-V": 3.6, "PBE0-D3(BJ)": 4.8, "r²SCAN-D4": -5.0, "LC-ωPBE-D3(BJ)": 11.4, "CCSD(T)": 5.7, "ωB97M-V in C-PCM": -24.4}, {"member": "Ge(SiH₃)(OH)₂–SiH₃", "ωB97M-V": 1.5, "PBE0-D3(BJ)": -0.6, "r²SCAN-D4": -9.0, "CCSD(T)": 3.8, "ωB97M-V in C-PCM": -19.5}]}]}